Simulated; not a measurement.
{"film": "amorphous In–Zn oxide (In:Zn = 1:2)", "defect": "one added O", "series": "Added O atoms in amorphous In–Zn oxide (In:Zn = 1:2), from site to site", "method": "Plane-wave PAW DFT in our DFT code, at the one k-point (¼, ¼, ¼) and at the film's own fixed lattice. r²SCAN found the structures, with the middle of a smooth cutoff at 330 eV in the searches and then at 540 eV. HSE06, DD-PBE0 and HISS are single points at those structures, at 510 eV. DD-PBE0 has 1/ε∞ = 0.249 of exact exchange, by the film's calculated ε∞, and HISS is a double range-separated hybrid. An even number of electrons was relaxed without spin, and then tested for a lower magnetic state in r²SCAN, but in the hybrids only at a peroxide's saddles with a narrow gap. \"HSE06, relaxed\" is no single point, but has each structure converged again in HSE06. At each charge DFT relaxed starting structures about the site. Where a first round of those gave a form of the wanted sort, with an even number of electrons, a learned potential proposed more. The lowest form of that sort was taken, which needn't be the lowest in the cell. Where hops were searched, it then settled, step by step, into any lower minimum that it reaches with its charge kept, either over less than 0.2 eV or, if that minimum is no hop away, by a way no higher than its lowest hop. The film wasn't annealed about it. At −2 the added O is an oxide ion like the rest, and is taken to be the one that is left over when all O are matched to the perfect film's sites by the least movement. At 0 two O are bonded, as a peroxide. The first starts lay within about 3.5 Å of the chosen O, and were followed wherever they relaxed to. The charge −1, which has one hole within 4.2 Å of the added O, was searched from their forms. A single hole counts as trapped if two atoms have at least 0.45 of its spin in r²SCAN, by Hirshfeld's moments. r²SCAN tends to spread a hole, and to distort the film too little about it. It may find none where a hybrid would, and the hybrids' single points may bind one too weakly. That, or a missed form, would make the correlation energy U too low. So a hole was also relaxed in HSE06 directly, with the metals pushed back from one O near the defect, and the spin set there. It began from r²SCAN's lowest minimum, or from the form with no hole, and r²SCAN's starts may include its result. In \"HSE06, relaxed\", levels and comparisons between sites take the lower of the two forms, unless that hole went over 4.2 Å away. Where it's over 0.1 eV the lower, those comparisons leave out the other methods' values that involve this charge, as a film's means always do. They leave out those values in every method where HSE06's hole didn't stay at the defect, and r²SCAN's lies over 0.2 eV above one that spread or went elsewhere. A hop moves the defect by over 1.5 Å, or changes which anions are bonded to each other. It keeps its charge all the way, and in r²SCAN has a barrier back of at least 0.15 eV. Ways on which the charge leaves for a band weren't aimed at, and don't count. An oxide ion often moves by pushing on the next, so any O within 3 Å of it may make that move. But where the spare's own place moves no more than 1.5 Å, it's called a rearrangement, and isn't ranked among the ion's hops. A peroxide's paths were searched without spin, so a lower one on which its two holes part would be missed. A hop's barrier is r²SCAN's highest saddle over the start, with no zero-point energy or correction for images. Where it has several, those within 0.1 eV of that one were tested too, and some lower ones, as where its prefactor is large. So was every saddle at which a peroxide's bond is over 1.6 Å long, or shared with a third O, as the hybrids raise those. Its rate adds the waiting time over any of them that lengthens the wait by a quarter or more in some method. An untested one may still be the slowest. A rate is along that one way, and counts no time in any minimum but the start. A hop's end may fall further. A single hop may be undone, so these aren't the activation energies of diffusion. Climbing-image nudged elastic bands (NEBs) ran towards the likeliest neighbouring minima. A saddle was sought at each hump, and any that converged was relaxed down both sides, until saddles, or NEBs with no hump, joined the two ends, or a few rounds had run. The lowest hops found are given, with each sort of end in turn. Rates are from harmonic transition-state theory with quantum modes and no thermal expansion, times Skodje and Truhlar's tunnelling factor for a parabolic barrier. A prefactor is one saddle's rate divided by exp(−barrier/kT), so it includes the zero-point energy, which the barrier leaves out. Every method's rate has r²SCAN's prefactor, in which any other mode within 15 cm⁻¹ of zero counts as 15. The modes are the whole cell's, at the lower cutoff. Structures and charges are r²SCAN's. A way that was still unjoined after a few rounds of NEBs was dropped, unless those put it under every joined hop, in which case more were run. In, Ga and Zn count as bonded to O, F or N within 2.65, 2.35 and 2.5 Å, and to Cl within 0.35 more. Two anions are bonded within 2.1 Å, or 2.3 with Cl. A metal's count of O leaves out an added O₂. Its bond to O is broken or made if it passes that length by 0.15 Å on both sides.", "film's_making": "The film is modelled by 7 cubic, periodic and stoichiometric cells of 156 atoms, with no surface and no hydrogen of their own. A learned potential cooled each from a melt, at 10 K/ps from 1,900 to 700 K, at no pressure. 1 more of this film's cells was dropped for beginning to crystallise. r²SCAN relaxed the cells to zero pressure, though a cube keeps a shear stress of about 1 GPa, and aged them: it put a vacancy (neutral, and +2) or a proton at each O, or a hydride beside each metal atom, relaxed, undid that and relaxed again, and kept any form that was over 0.04 eV lower with no O–O or metal–metal bond. A wider search can still find lower ones. A sputtered or ALD film isn't made so, and its structure may differ.", "known_errors": "At 14 sites of seven such defects in two compositions, r²SCAN's search was repeated with about twice the starts and paths. Two, of F and Cl in an O's place, found lower starts and hadn't ended. Of the others' 14 lowest barriers, eight stayed within 0.05 eV, and six fell, by 3 to 23%, so a lower hop is often missed. Converged again in cells four times as large, in r²SCAN at the lower cutoff, 13 barriers moved by 0.06 eV (root mean square; 4% of their mean), and one of them by about 20%. Another, which moves 26 atoms, didn't converge there. At the same structures, 94 r²SCAN barriers, none of them O₂'s, differed in VASP by 0.05 eV (root mean square; 4% of their mean), and the oxide ion's by 9%. Against the RPA at the same structures, 131 barriers of F, Cl, N₂ and the oxide ion differed by 8% in r²SCAN, 4% in HSE06, 5% in DD-PBE0 and 14% in HISS (root mean squares, over their mean of 1.3 eV). But 31 of a peroxide were on average 5% under the RPA's in r²SCAN, and 28% over it in HSE06, 33% in DD-PBE0 and 55% in HISS. These defects' prefactors weren't tested, and nor was the harmonic approximation.", "lab_check": "We know of no measured barrier or rate that is surely this defect's, so these values are unchecked.", "cell": {"atoms": "In24 Zn48 O84", "side_Å": 12.48, "film's_density_g/cm³": 6.17}, "site": "cell 4, site 146, an O that was chosen at random, apart from its cell's others", "charges": [{"charge": "−2", "start": {"it_is": "an oxide ion", "its_anions": [{"atom": "O", "its_metals_(and_how_many_O_each_has)": "Zn at 2.08 Å (4 O), In at 2.14 Å (6 O), In at 2.20 Å (5 O), In at 2.39 Å (6 O)", "Bader_charge_e": -1.29}]}, "other_charges'_lowest_forms,_with_electrons_at_the_conduction_edge": {"0": {"away_Å": 3.9, "over_this_start,_with_that_move_but_no_barrier_eV": {"r²SCAN": 1.06, "HSE06": 1.24, "DD-PBE0": 1.84, "HISS": 1.97, "HSE06, relaxed": 1.3}}, "−1": {"away_Å": 0.1, "over_this_start,_with_that_move_but_no_barrier_eV": {"HSE06, relaxed": 1.52}}}, "search": "22 relaxations at neighbouring places, 22 NEBs and 18 saddles, some of which may be the same, with some steps of its lowest way taken from another search in this cell, whose relaxations and NEBs aren't in these counts", "hops": [{"hop": "the spare oxide ion moves on", "the_spare's_place_moves,_whichever_O_takes_it,_by_Å": 4.13, "saddles_on_the_way": 2, "film's_change": {"furthest_move": "O by 2.71 Å", "move_over_0.5_Å": "5 O, 4 Zn and 1 In", "bonds_broken": "3 In–O and 6 Zn–O", "bonds_made": "2 In–O and 5 Zn–O"}, "saddle": {"its_unstable_mode_moves_most": "O", "moving_O's_metals": "Zn at 1.88 Å (4 O), In at 2.08 Å (6 O), Zn at 2.32 Å (4 O), In at 2.58 Å (6 O)", "atoms_within_3.5_Å_of_the_moving_O_xyz": "O 0.00 0.00 0.00; Zn -1.12 1.00 -1.14; In 1.82 -0.52 -0.86; Zn 0.12 1.07 2.05; O 1.30 -0.37 2.17; Zn 0.40 -1.97 1.60; In -1.34 -2.04 -0.83; O -2.57 -0.28 -0.76; O -1.57 -1.95 1.27; O 0.45 -2.05 -2.07; O 1.47 0.82 -2.45; Zn -2.76 0.01 1.18; O 1.96 -2.33 0.32; O -1.48 2.80 -0.26; O 2.99 1.25 -0.06; O -1.81 1.15 2.56", "imaginary_wavenumber_cm⁻¹": 98}, "end": {"it_is": "an oxide ion", "its_anions": [{"atom": "O", "its_metals_(and_how_many_O_each_has)": "Zn at 1.90 Å (4 O), In at 2.06 Å (6 O), In at 2.20 Å (6 O), Zn at 2.31 Å (5 O)", "Bader_charge_e": -1.27}]}, "end_over_the_start_eV": {"r²SCAN": 0.23, "HSE06": 0.05, "DD-PBE0": 0.05, "HISS": -0.2, "HSE06, relaxed": 0.04}, "barrier_eV": {"r²SCAN": 0.53, "HSE06": 0.42, "DD-PBE0": 0.42, "HISS": 0.24, "HSE06, relaxed": 0.41}, "barrier's_range_across_methods": {"eV": 0.3, "percent_of_their_mean": 74}, "zero-point_change_eV": 0.04, "other_saddles_that_slow_it": [{"over_r²SCAN's_highest_eV": {"r²SCAN": -0.05, "HSE06": -0.08, "DD-PBE0": -0.08, "HISS": -0.16}, "imaginary_wavenumber_cm⁻¹": 61, "zero-point_change_eV": 0.08, "prefactor_THz": {"100 °C": 0.56, "250 °C": 0.82, "400 °C": 0.96}}], "rates": {"100 °C": {"prefactor_THz": 2.6, "log10_of_the_rate_per_second": {"r²SCAN": 4.9, "HSE06": 6.6, "DD-PBE0": 6.6, "HISS": 9.2, "HSE06, relaxed": 6.7}, "range_in_decades": 4.3}, "250 °C": {"prefactor_THz": 3.3, "log10_of_the_rate_per_second": {"r²SCAN": 7.0, "HSE06": 8.3, "DD-PBE0": 8.3, "HISS": 10.2, "HSE06, relaxed": 8.3}, "range_in_decades": 3.2}, "400 °C": {"prefactor_THz": 3.7, "log10_of_the_rate_per_second": {"r²SCAN": 8.1, "HSE06": 9.2, "DD-PBE0": 9.1, "HISS": 10.7, "HSE06, relaxed": 9.2}, "range_in_decades": 2.6}}, "notes": ["Its rates count the other saddle given too, while the barrier and the prefactor beside them are those of r²SCAN's highest alone. A height over it is from single points at both saddles, as the search left them, with spin tested only at a narrow gap. Relaxed HSE06 takes HSE06's."]}, {"hop": "the spare oxide ion moves on", "the_spare's_place_moves,_whichever_O_takes_it,_by_Å": 4.42, "saddles_on_the_way": 2, "film's_change": {"furthest_move": "O by 2.32 Å", "move_over_0.5_Å": "5 O and 2 Zn", "bonds_broken": "3 In–O and 3 Zn–O", "bonds_made": "4 In–O and 4 Zn–O"}, "saddle": {"its_unstable_mode_moves_most": "O", "moving_O's_metals": "Zn at 1.87 Å (4 O), In at 2.01 Å (5 O), In at 2.08 Å (6 O)", "atoms_within_3.5_Å_of_the_moving_O_xyz": "O 0.00 0.00 0.00; Zn 1.32 1.23 0.50; In -1.38 0.84 -1.20; In 0.47 -2.03 -0.04; O -2.91 -0.15 0.28; O 0.58 -2.00 2.15; O 2.11 0.67 2.18; O -1.48 -2.64 -0.78; Zn -2.34 -0.63 2.01; O 2.53 1.70 -0.95; O 0.82 -2.34 -2.12; O 2.76 -1.75 -0.32; O -0.17 1.94 -2.69; O 0.81 3.00 1.18; O -2.24 2.62 -0.52", "imaginary_wavenumber_cm⁻¹": 33}, "end": {"it_is": "an oxide ion", "its_anions": [{"atom": "O", "its_metals_(and_how_many_O_each_has)": "Zn at 1.92 Å (6 O), Zn at 2.07 Å (5 O), Zn at 2.10 Å (5 O), In at 2.18 Å (6 O)", "Bader_charge_e": -1.27}]}, "end_over_the_start_eV": {"r²SCAN": 0.8, "HSE06": 0.73, "DD-PBE0": 0.73, "HISS": 0.64, "HSE06, relaxed": 0.73}, "barrier_eV": {"r²SCAN": 0.99, "HSE06": 0.88, "DD-PBE0": 0.89, "HISS": 0.79}, "barrier's_range_across_methods": {"eV": 0.2, "percent_of_their_mean": 22}, "zero-point_change_eV": 0.05, "rates": {"100 °C": {"prefactor_THz": 0.25, "log10_of_the_rate_per_second": {"HSE06": -0.5, "DD-PBE0": -0.6, "HISS": 0.7}, "range_in_decades": 1.3}, "250 °C": {"prefactor_THz": 0.32, "log10_of_the_rate_per_second": {"HSE06": 3.0, "DD-PBE0": 3.0, "HISS": 3.9}, "range_in_decades": 0.9}, "400 °C": {"prefactor_THz": 0.35, "log10_of_the_rate_per_second": {"HSE06": 4.9, "DD-PBE0": 4.9, "HISS": 5.6}, "range_in_decades": 0.7}}, "notes": ["At the saddle, in r²SCAN, the highest filled level lies over the conduction edge or within 0.3 eV of it, so in a larger cell the band may take its electrons.", "At the saddle, a run in relaxed HSE06 failed."]}], "barriers_of_the_other_hops_that_were_found,_in_r²SCAN_at_the_lower_cutoff_eV": [1.11, 1.16, 1.79, 1.91]}, {"charge": "0", "start": {"it_is": "a peroxide ion", "bonds": ["O–O at 1.484 Å"], "its_anions": [{"atom": "O", "its_metals_(and_how_many_O_each_has)": "Zn at 2.05 Å (4 O), Zn at 2.05 Å (4 O), Zn at 2.09 Å (4 O)", "Bader_charge_e": -0.74}, {"atom": "O", "its_metals_(and_how_many_O_each_has)": "Zn at 2.04 Å (4 O), In at 2.19 Å (5 O)", "Bader_charge_e": -0.69}]}, "other_charges'_lowest_forms,_with_electrons_at_the_conduction_edge": {"−1": {"away_Å": 4.0, "over_this_start,_with_that_move_but_no_barrier_eV": {"HSE06, relaxed": 0.22}}, "−2": {"away_Å": 3.9, "over_this_start,_with_that_move_but_no_barrier_eV": {"r²SCAN": -1.06, "HSE06": -1.24, "DD-PBE0": -1.84, "HISS": -1.97, "HSE06, relaxed": -1.3}}}, "search": "36 relaxations at neighbouring places, 12 NEBs and 17 saddles, some of which may be the same", "hops": [{"hop": "the O–O bond passes to another pair of O", "saddles_on_the_way": 2, "film's_change": {"furthest_move": "O by 1.92 Å", "move_over_0.5_Å": "2 O and 1 Zn", "bonds_broken": "2 Zn–O", "bonds_made": "4 Zn–O"}, "saddle": {"its_unstable_mode_moves_most": "O", "bonds": ["O–O at 2.003 Å", "O–O at 1.955 Å"], "its_anions": [{"atom": "O", "its_metals_(and_how_many_O_each_has)": "Zn at 1.98 Å (5 O), Zn at 1.98 Å (4 O), In at 2.15 Å (6 O)", "Bader_charge_e": -1.04}, {"atom": "O", "its_metals_(and_how_many_O_each_has)": "Zn at 1.98 Å (4 O), Zn at 2.07 Å (4 O), In at 2.19 Å (6 O)", "Bader_charge_e": -1.03}, {"atom": "O", "its_metals_(and_how_many_O_each_has)": "Zn at 2.00 Å (4 O), Zn at 2.02 Å (5 O), In at 2.38 Å (6 O)", "Bader_charge_e": -0.71}], "moving_O's_metals": "Zn at 2.00 Å (4 O), Zn at 2.02 Å (5 O), In at 2.38 Å (6 O)", "atoms_within_3.5_Å_of_the_moving_O_xyz": "O 0.00 0.00 0.00; O -1.74 0.89 -0.12; Zn 0.56 1.56 1.13; O 1.64 -1.15 -0.14; Zn -0.78 -1.83 -0.30; In -0.95 0.50 -2.12; Zn 2.43 0.37 -1.14; O -0.31 -1.58 -2.22; Zn -2.49 -0.26 1.30; O 2.48 1.39 0.53; O -1.77 -2.02 1.36; O 1.22 0.70 -2.67; O 0.50 3.11 0.00; O 0.41 1.23 3.03; Zn 1.38 -2.73 -1.30", "imaginary_wavenumber_cm⁻¹": 292}, "end": {"it_is": "a peroxide ion", "bonds": ["O–O at 1.480 Å"], "its_anions": [{"atom": "O", "its_metals_(and_how_many_O_each_has)": "Zn at 2.05 Å (5 O), Zn at 2.07 Å (5 O), In at 2.19 Å (6 O)", "Bader_charge_e": -0.74}, {"atom": "O", "its_metals_(and_how_many_O_each_has)": "Zn at 1.99 Å (5 O), Zn at 2.08 Å (5 O)", "Bader_charge_e": -0.67}]}, "end_over_the_start_eV": {"r²SCAN": 0.59, "HSE06": 0.61, "DD-PBE0": 0.61, "HISS": 0.64, "HSE06, relaxed": 0.6}, "barrier_eV": {"r²SCAN": 1.37, "HSE06": 1.85, "DD-PBE0": 1.88, "HISS": 2.2, "HSE06, relaxed": 1.84}, "barrier's_range_across_methods": {"eV": 0.82, "percent_of_their_mean": 45}, "zero-point_change_eV": -0.04, "rates": {"100 °C": {"prefactor_THz": 36.0, "log10_of_the_rate_per_second": {"r²SCAN": -5.0, "HSE06": -11.5, "DD-PBE0": -11.8, "HISS": -16.1, "HSE06, relaxed": -11.2}, "range_in_decades": 11.1}, "250 °C": {"prefactor_THz": 30.0, "log10_of_the_rate_per_second": {"r²SCAN": 0.3, "HSE06": -4.4, "DD-PBE0": -4.6, "HISS": -7.7, "HSE06, relaxed": -4.2}, "range_in_decades": 7.9}, "400 °C": {"prefactor_THz": 28.0, "log10_of_the_rate_per_second": {"r²SCAN": 3.2, "HSE06": -0.4, "DD-PBE0": -0.6, "HISS": -3.0, "HSE06, relaxed": -0.3}, "range_in_decades": 6.2}}}], "barriers_of_the_other_hops_that_were_found,_in_r²SCAN_at_the_lower_cutoff_eV": [1.41, 1.57, 1.65], "notes": ["r²SCAN's search found a way at about 1.32 eV on which its charge or spin doesn't stay in place, and which isn't counted.", "In r²SCAN, HSE06, DD-PBE0, HISS and relaxed HSE06, another charge's lowest form lies under the top of every hop that was found, so it may sooner change its charge in a film that has free electrons. Doing so in place may take more."]}], "note_on_the_runs": "A run of rough relaxations has up to four, with the time of all and the steps of the longest.", "run_times": ["rough r²SCAN relaxations of a search, in our DFT code, 15 runs (157 atoms): 355 to 1,666 s each on 4 vCPUs (AMD EPYC, Intel Xeon).", "rough r²SCAN bands, with their saddles and descents, in our DFT code, 34 runs (157 atoms): 159 to 3,534 s each on 4 vCPUs (AMD EPYC, AMD EPYC 9755, Intel Xeon).", "r²SCAN saddle search and single point, in our DFT code, 3 runs (157 atoms): 329 to 440 s each on 8 vCPUs (AMD EPYC 9755, Intel Xeon).", "single points in HSE06, DD-PBE0, HISS, with the search for lower states, in our DFT code, 6 runs (157 atoms): 37 to 62 s each on one H100.", "HSE06 saddle search and single point, in our DFT code, 2 runs (157 atoms): 26 to 27 s each on one H100.", "r²SCAN relaxation and single point, in our DFT code, 3 runs (157 atoms): 225 to 274 s each on 8 vCPUs (AMD EPYC, AMD EPYC 9755, Intel Xeon).", "HSE06 relaxation and single point, in our DFT code, 3 runs (157 atoms): 20 to 22 s each on one H100.", "the whole cell's rough r²SCAN force constants, by finite differences, in our DFT code, 6 runs (157 atoms): 152 to 212 s each on one H100.", "single points in r²SCAN, HSE06, DD-PBE0, HISS, with the search for lower states, in our DFT code, 2 runs (157 atoms): 36 to 37 s each on one H100."]}